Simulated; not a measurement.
{"formula": "Ag3O2(CO3)2", "space_group": "P2_1/c", "property": "Bader charges", "method": {"name": "r²SCAN, with Bader's analysis of the density", "program": "our DFT code", "known_error": "In our tests on over 100 crystals, our DFT code's and VASP's mean charges of an element differed by 0.01 e in the median, and by about 0.3 e at most, in perchlorates, where our DFT code's match a calculation with all the electrons."}, "notes": ["Sites are numbered by element in the order of the structure's list, and are given only where an element's atoms differ by 0.05 e or more.", "A Bader charge is not an oxidation state: in a salt it's usually smaller, and in an alloy it also counts how the atoms share the space.", "Our own script averages the atoms' charges, and gives any maximum of the density on a bond between two like atoms of a non-metal or metalloid to those atoms.", "The remaining notes are on the crystal's structure and ground state.", "r²SCAN can choose the wrong magnetic order, or give one to a crystal that really has none."], "caution": "The crystal's structure or ground state is in some doubt; see the notes after the results.", "structure": {"cell": {"a": 5.149, "b": 5.999, "c": 11.204, "beta": 91.95}, "sites": [["Ag", "2a", 0, 0, 0], ["Ag", "4e", 0.2441, 0.0081, 0.5908], ["C", "4e", 0.3274, 0.6842, 0.3202], ["O", "4e", 0.0711, 0.1845, 0.4553], ["O", "4e", 0.1099, 0.5799, 0.3321], ["O", "4e", 0.4155, 0.7062, 0.2161], ["O", "4e", 0.4494, 0.7378, 0.9124]], "relaxed_in": "r²SCAN", "starting_structure": "a guess, made by putting other elements into another crystal's structure, and relaxing or resizing it with learned potentials"}, "values": {"mean_charges_e": {"Ag": 1.2, "C": 2.38, "O": -1.04}, "charges_of_unlike_sites_e": {"Ag1": 1.24, "Ag2": 1.18, "O1": -0.76, "O2": -1.1, "O3": -1.13, "O4": -1.18}, "mean_basin_volumes_Å3": {"Ag": 16.0, "C": 3.3, "O": 14.8}}, "ground_state": {"method": "r²SCAN", "program": "our DFT code", "energy_above_hull_meV_per_atom": 55, "magnetic_order": "antiferromagnetic"}, "notes_on_the_results": {"notes": ["The remaining notes are on the crystal's structure and ground state.", "In r²SCAN, a gap as narrow as this crystal's is often half the real one, or less."]}, "run_times": {"this_property": ["Our DFT code, r²SCAN single point with Bader charges (52 atoms, 144 k-points, spin-polarised): 3.4 min on 16 vCPUs (AMD EPYC)."]}}